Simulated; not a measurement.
{"material": "amorphous Si₅₅La₂₅Sr₂₀ oxynitride with 19% N", "family": "silicate, aluminate and oxynitride glasses", "design": {"Al": 0, "Mg": 0, "Sr": 20, "La": 25, "Y": 0, "Sc": 0, "Ta": 0, "Ti": 0, "nitrogen": 19}, "nominal_atomic_percent": {"Si": 21.74, "La": 9.88, "Sr": 7.91, "O": 48.98, "N": 11.49}, "method": "One small cell of this glass, which a learned potential quenched from the melt. r²SCAN in the DFT code relaxed the atoms without spin, in a cell whose volume the potential had set, and HSE06 was run on the result. A gap lies between a cell's highest filled and lowest empty levels at Γ, so tail and defect states count. The formation energy is from the elements' crystals and O₂ and N₂ molecules, with no correction. The quench is many orders of magnitude faster than any real melt's, and the glass has no hydrogen or pores, so a deposited film may be denser or lighter. This composition may crystallise, unmix or lose nitrogen when it is really melted.", "check_against_measurements": "None of these values has been checked against measurements.", "atoms_in_the_cell": {"La": 7, "N": 9, "O": 40, "Si": 18, "Sr": 7}, "shows_crystalline_order": false, "formation_energy_ev_per_atom": -2.827, "r2scan_gap_ev": 3.359, "hse06_gap_ev": 4.294, "relaxation": {"converged": true, "steps": 6, "energy_change_ev": -0.12, "largest_force_left_ev_per_angstrom": 0.048}, "structure_from_the_learned_potential": {"cubic_cell_side_angstrom": 10.569, "positions_angstrom": {"La": [[7.576, 0.287, 9.222], [8.77, 5.521, 5.804], [2.521, 5.383, 1.872], [1.965, 4.556, 5.807], [6.714, 3.382, 1.942], [10.144, 3.645, 9.009], [3.959, 1.832, 10.433]], "N": [[2.79, 0.981, 4.032], [4.365, 0.24, 6.262], [0.059, 1.537, 1.66], [4.103, 8.04, 6.679], [0.219, 8.454, 5.197], [4.297, 2.826, 4.945], [5.776, 7.258, 4.474], [0.303, 9.775, 0.846], [6.496, 9.129, 2.806]], "O": [[4.176, 2.672, 2.051], [2.154, 3.615, 3.507], [0.084, 5.778, 4.411], [3.438, 4.398, 10.461], [1.935, 7.547, 0.136], [9.836, 7.394, 0.117], [4.587, 5.369, 6.002], [6.777, 2.052, 7.738], [8.745, 3.43, 0.511], [4.675, 3.646, 8.295], [4.283, 7.062, 2.057], [6.811, 4.028, 5.076], [7.927, 9.27, 5.173], [7.165, 4.643, 8.456], [5.773, 0.187, 0.679], [7.524, 7.082, 9.491], [6.763, 1.306, 2.956], [2.566, 5.31, 8.084], [2.096, 2.095, 6.449], [6.675, 5.799, 2.055], [6.189, 2.815, 10.195], [0.49, 4.291, 1.067], [4.826, 4.928, 3.493], [1.476, 1.597, 9.898], [9.74, 6.473, 8.147], [9.197, 9.087, 8.725], [9.384, 1.667, 8.816], [2.846, 9.691, 8.389], [9.659, 10.198, 3.392], [2.773, 0.221, 1.058], [10.399, 4.054, 6.644], [9.249, 3.475, 2.999], [6.561, 6.718, 7.013], [9.732, 0.389, 5.86], [8.336, 7.124, 3.941], [5.02, 6.114, 9.146], [0.537, 7.479, 2.408], [2.344, 6.884, 4.26], [5.469, 9.715, 8.558], [8.252, 0.038, 1.192]], "Si": [[5.455, 6.393, 2.952], [6.254, 3.255, 8.632], [6.731, 10.547, 1.995], [3.364, 1.422, 5.625], [5.226, 4.24, 4.965], [5.17, 6.95, 6.067], [9.584, 9.612, 4.977], [0.758, 7.254, 4.144], [4.236, 9.59, 7.458], [7.182, 8.259, 4.047], [6.553, 6.178, 8.562], [0.609, 8.099, 0.838], [3.36, 2.464, 3.444], [9.982, 3.154, 1.57], [9.75, 0.049, 1.835], [1.268, 0.666, 0.657], [9.104, 7.552, 9.176], [3.838, 4.909, 8.991]], "Sr": [[4.269, 8.716, 0.111], [0.266, 1.959, 4.378], [9.094, 5.945, 2.049], [0.655, 0.415, 7.827], [3.679, 9.088, 4.167], [1.7, 7.603, 7.884], [6.728, 1.16, 5.465]]}}, "structure_relaxed_by_dft": {"cubic_cell_side_angstrom": 10.569, "positions_angstrom": {"La": [[7.565, 0.303, 9.256], [8.797, 5.539, 5.789], [2.507, 5.386, 1.901], [1.987, 4.548, 5.792], [6.726, 3.355, 1.939], [10.209, 3.622, 9.042], [3.94, 1.826, 10.424]], "N": [[2.771, 0.985, 4.036], [4.348, 0.24, 6.261], [0.074, 1.537, 1.686], [4.139, 8.058, 6.672], [0.188, 8.429, 5.193], [4.289, 2.834, 4.942], [5.802, 7.239, 4.467], [0.292, 9.78, 0.857], [6.49, 9.116, 2.786]], "O": [[4.151, 2.674, 2.039], [2.141, 3.608, 3.515], [0.087, 5.754, 4.376], [3.417, 4.425, 10.462], [1.938, 7.583, 0.128], [9.844, 7.388, 0.109], [4.597, 5.381, 6.001], [6.752, 2.064, 7.717], [8.76, 3.402, 0.527], [4.673, 3.648, 8.32], [4.294, 7.073, 2.061], [6.81, 4.044, 5.038], [7.896, 9.276, 5.169], [7.15, 4.646, 8.481], [5.761, 0.184, 0.687], [7.523, 7.098, 9.484], [6.751, 1.29, 2.975], [2.585, 5.322, 8.082], [2.084, 2.085, 6.439], [6.682, 5.782, 2.078], [6.215, 2.759, 10.182], [0.488, 4.277, 1.119], [4.786, 4.938, 3.484], [1.468, 1.604, 9.921], [9.748, 6.491, 8.144], [9.203, 9.106, 8.742], [9.395, 1.681, 8.777], [2.848, 9.668, 8.374], [9.643, 10.2, 3.4], [2.773, 0.197, 1.037], [10.425, 4.083, 6.637], [9.231, 3.459, 3.026], [6.587, 6.722, 7.021], [9.736, 0.359, 5.874], [8.369, 7.15, 3.918], [5.016, 6.131, 9.138], [0.54, 7.468, 2.397], [2.325, 6.887, 4.253], [5.48, 9.745, 8.563], [8.244, 0.064, 1.193]], "Si": [[5.458, 6.386, 2.95], [6.255, 3.251, 8.638], [6.72, 10.546, 1.998], [3.36, 1.416, 5.62], [5.22, 4.251, 4.951], [5.199, 6.951, 6.065], [9.556, 9.594, 4.986], [0.744, 7.246, 4.133], [4.251, 9.601, 7.464], [7.187, 8.257, 4.03], [6.551, 6.188, 8.566], [0.604, 8.104, 0.84], [3.35, 2.455, 3.44], [9.974, 3.153, 1.611], [9.737, 0.057, 1.849], [1.263, 0.662, 0.674], [9.107, 7.563, 9.17], [3.846, 4.922, 8.997]], "Sr": [[4.258, 8.738, 0.113], [0.29, 1.903, 4.394], [9.078, 5.964, 2.03], [0.647, 0.377, 7.835], [3.712, 9.098, 4.146], [1.743, 7.588, 7.831], [6.687, 1.181, 5.455]]}}, "run_times": ["a learned potential's quench at 7 K/ps in LAMMPS, 4 melts to a run, 4 runs (400 to 402 atoms): 4,209 to 4,425 s each on 4 vCPUs (AMD EPYC).", "a learned potential's quench of 6 small cells in LAMMPS (81 atoms): 283 s on 4 vCPUs (AMD EPYC).", "r²SCAN relaxation, 6 runs (76 to 81 atoms): 34 to 66 s each on 16 vCPUs (AMD EPYC, Intel Xeon).", "r²SCAN single point, 6 runs (76 to 81 atoms): 8 to 17 s each on 16 vCPUs (AMD EPYC, Intel Xeon).", "HSE06 single point, 6 runs (76 to 81 atoms): 17 to 47 s each on 16 vCPUs (Intel Xeon)."]}